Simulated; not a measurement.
{"formula": "RaSr2Bi2", "space_group": "P-3m1", "property": "band gap", "method": {"name": "HSE06, without phonons or spin–orbit coupling, but for the values that name the coupling", "program": "dft", "known_error": "In our tests on 56 compounds of Tl, Pb or Bi, HSE06 without spin–orbit coupling missed the measured gap by 0.5 eV on average, and was usually too wide."}, "notes": ["The change that spin–orbit coupling makes to the gap is from HSE06 made self-consistent with it.", "In our tests on 16 gaps under 4 eV, HSE06 with the coupling was 0.2 eV narrower than measured on average, and it can be 1 eV narrower in an ionic crystal.", "The remaining notes are on the crystal's structure and ground state.", "Nearly all the compounds of Ra from which the hull is built are copies of like elements' compounds, so a missing competing phase is likelier than usual."], "structure": {"cell": {"a": 5.526, "c": 8.632}, "sites": [["Ra", "1a", 0, 0, 0], ["Sr", "2d", "1/3", "2/3", 0.3557], ["Bi", "2d", "1/3", "2/3", 0.7584]], "relaxed_in": "r²SCAN+rVV10", "starting_structure": "a guess, made by putting other elements into another crystal's structure, with its cell estimated from like compounds, by learned potentials and a fit to DFT's volumes"}, "values": {"band_gap_eV": 1.29, "gap_type": "direct", "valence_top_at": "Γ", "conduction_bottom_at": "Γ", "least_direct_gap_eV": 1.29, "band_gap_with_spin_orbit_eV": 0.92, "least_direct_gap_with_spin_orbit_eV": 0.92}, "ground_state": {"method": "r²SCAN+rVV10", "program": "dft", "energy_above_hull_meV_per_atom": 0, "band_gap_eV": 1.27, "band_gap_with_spin_orbit_eV": 0.96, "magnetic_order": "none"}, "run_times": {"this_property": ["HSE06 single point with band energies (5 atoms, 100 k-points, bands at 5 k-points): 38 s on 16 vCPUs (Intel Xeon).", "HSE06 single point (5 atoms, 18 k-points): 5 s on 16 vCPUs (AMD EPYC).", "HSE06+SOC single point (5 atoms, 18 k-points): 3.4 min on 16 vCPUs (Intel Xeon).", "Together these used 66 vCPU-minutes."]}}